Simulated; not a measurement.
{"subject": "Diffusion of Sn along the coincidence interface of Rh(111) with Ti-terminated TiN(111)", "series": ["Solutes and the host's own atoms diffusing along the coincidence interface of Rh(111) with Ti-terminated TiN(111), in which the moving element changes", "Diffusion of Sn along interfaces of Rh (fcc), in which the liner or cap changes"], "method": "Plane-wave PAW r²SCAN, at a cutoff of 510 eV, with no spin–orbit coupling, zero-point energy, tunnelling or entropy. The periodic cell has 187 sites and one defect, 10.7 Å from its images. Its size is fixed, as are the atoms at its second interface, 13.2 Å away through the Rh and 9.4 Å on the other side. The perfect crystal's cell has 108 sites, and meshes that are about as dense. A learned potential proposed the defect's forms and the hops between them, some of several atoms at once, from 4.5 Å into the Rh, where heights are negative, to 1.0 Å beyond the interface. The guest wasn't tried on the sites of the TiN or inside that, where it may lie lower. An optimiser of ours then relaxed on r²SCAN's forces the forms that might be lowest, and the forms and saddles of the lowest routes, aiming at 0.03 eV/Å, on 4 k-points and with a Gaussian smearing of 0.25 eV. Those runs had no spin. It passed by those of the host's hops that the potential, corrected by the case's DFT results, put about 0.3 eV or more under their route's top. Hops in which atoms pass from site to site in a ring round the cell were left out. Each relaxed hop was traced from end to end, in steps that move no atom by more than about 1 Å, so a short one may have no points but its ends and its top. No frequencies were calculated. Each energy is a single point on 25 k-points, with a search for lower electronic states, extrapolated from a smearing of 0.15 eV. There the program solves a few k-points and interpolates to the rest, and the search's trials take a coarser mesh. The other methods are such single points on r²SCAN's deciding structures, on 25 k-points, scaled to their own volume of Rh: PBEsol (480 eV, lengths × 0.9943) and RPBE (480 eV, lengths × 1.0142). Lengths, charges and moments are r²SCAN's. A route is a chain of hops that carries Sn on without end, at least partly along the named direction, and its migration barrier is its highest point over that defect's lowest form. A guest and its vacancy or extra atom travel together, within about half the cell's width, so routes on which they part are left out. Each activation energy counts from the lowest state in its own cell, so where the interface binds the mover it can have a higher one than the crystal and still carry more. An activation energy adds the cost of forming that defect from the lowest state of Sn in the same cell, with the host's atoms taken from or given to the perfect crystal.", "known_errors": "In random cases without a gap, a second search, twice as hard and on another potential, changed the easiest direction's value by 0.03 eV on average (2% of the mean value), and by over 0.1 eV in 4 of 32, and the other direction's by 0.02 eV on average (1% of the mean value), and by over 0.1 eV in 3 of 32. In tests, mostly of metals' grain boundaries, a new search in a cell of about twice the area changed the easiest direction's value by 0.15 eV on average (8% of the mean value), and by over 0.1 eV in 7 of 12, and the other direction's by 0.13 eV on average (6% of the mean value), and by over 0.1 eV in 3 of 11. One ordered boundary or interface at 0 K isn't a real one, which is more disordered and has many routes.", "lab_check": "This sort missed its lab check, of activation energies along wires' interfaces. Differences between liners or caps were off by 0.39 eV, or 128% of their measured size. Real liners and caps are often amorphous, and ours are crystals.", "clean_interface": {"method": "r²SCAN", "surface_cells_of_wire_and_partner": [16, 13], "angle_between_their_shortest_lattice_vectors_deg": 13.9, "wire_strain_percent": 0, "partner_principal_strains_percent": [-0.4, -0.4], "wire_thickness_A": 13.2, "partner_thickness_A": 9.4, "wire_atoms_in_a_full_layer": 16, "wire_atoms_added_at_the_interface": 0, "wires_outer_layers": [{"atoms": 16, "spacing_from_the_partners_first_layer_A": 2.15}], "pairs_across_the_interface": {"Rh-N": {"shortest_A": 3.32}, "Rh-Ti": {"shortest_A": 2.34, "within_3.62_A": {"pairs_per_nm2": 54.0, "mean_A": 2.91}}}, "work_of_separation_J_m2": 5.56, "work_of_parting_one_layer_within_the_wire_J_m2": 3.4, "found_by": "learned potentials' searches over translations and the number of the wire's atoms, with the lowest forms relaxed in r²SCAN. The orientation and termination were chosen, and the interface was kept sharp."}, "doubts": ["Some of these results are doubtful; see the notes after them."], "in_the_perfect_crystal": [{"defect": "Sn on a site", "searched": {"PET-MAD": {"starts": 5, "forms": 1}, "r²SCAN": {"forms": 1}}, "forms": [{"form": "A", "Sn": {"neighbours_A": {"Rh": [2.73, 2.73, 2.73, 2.73, 2.73, 2.73, 2.73, 2.73, 2.73, 2.73, 2.73, 2.73]}, "next_atom_beyond_those_A": 3.8, "Voronoi_volume_A3": 14.4, "from_the_nearest_Rh_site_A": 0.0, "Bader_charge_e": 0.91}, "over_the_lowest_form_eV": {"r²SCAN": 0.0}}], "lowest_form_over_the_lowest_state_of_Sn_here_eV": {"r²SCAN": 0.0, "PBEsol": 0.0, "RPBE": 0.0}}, {"defect": "Sn in place of Rh, with one Rh vacancy", "searched": {"PET-MAD": {"starts": 20, "forms": 4, "paths": 9}, "r²SCAN": {"forms": 2, "paths": 2, "further_tops_looked_at": 1}}, "forms": [{"form": "A", "Sn": {"neighbours_A": {"Rh": [2.67, 2.67, 2.67, 2.67, 2.73, 2.73, 2.79, 2.79, 2.79, 2.79, 2.84]}, "next_atom_beyond_those_A": 3.66, "Voronoi_volume_A3": 15.8, "from_the_nearest_Rh_site_A": 0.15, "Bader_charge_e": 0.87}, "emptiest_Rh_site_before_it_was_emptied": {"neighbours_A": {"Rh": [2.69, 2.69, 2.69, 2.69, 2.69, 2.69, 2.69, 2.69, 2.69, 2.69, 2.69, 2.69]}, "next_atom_beyond_those_A": 3.8, "Voronoi_volume_A3": 13.7}, "nearest_atom_to_that_site_now_A": 2.54, "Sn_to_that_A": 2.54, "over_the_lowest_form_eV": {"r²SCAN": 0.0}}, {"form": "B", "Sn": {"neighbours_A": {"Rh": [2.72, 2.72, 2.72, 2.73, 2.73, 2.73, 2.74, 2.74, 2.74, 2.74, 2.75, 2.75]}, "next_atom_beyond_those_A": 3.79, "Voronoi_volume_A3": 14.5, "from_the_nearest_Rh_site_A": 0.01, "Bader_charge_e": 0.9}, "emptiest_Rh_site_before_it_was_emptied": {"neighbours_A": {"Rh": [2.69, 2.69, 2.69, 2.69, 2.69, 2.69, 2.69, 2.69, 2.69, 2.69, 2.69, 2.69]}, "next_atom_beyond_those_A": 3.8, "Voronoi_volume_A3": 13.7}, "nearest_atom_to_that_site_now_A": 2.61, "Sn_to_that_A": 4.64, "over_the_lowest_form_eV": {"r²SCAN": 0.31}}], "lowest_form_over_the_lowest_state_of_Sn_here_eV": {"r²SCAN": 1.5, "PBEsol": 1.69, "RPBE": 1.39}, "main_hops": [{"hop": 1, "between_forms": ["A", "A"], "atoms_that_move_A": [["Sn", 2.4]], "Sn_at_the_top": {"neighbours_A": {"Rh": [2.49, 2.49, 2.49, 2.49]}, "next_atom_beyond_those_A": 2.97, "Voronoi_volume_A3": 17.8, "Bader_charge_e": 0.93}, "top_over_its_two_ends_eV": {"r²SCAN": [0.87, 0.87]}, "top_over_the_lowest_form_eV": {"r²SCAN": 0.87}}, {"hop": 2, "between_forms": ["A", "B"], "atoms_that_move_A": [["Rh", 2.58]], "Rh_at_the_top": {"neighbours_A": {"Rh": [2.45, 2.46, 2.47, 2.48, 2.87, 2.9, 2.93, 2.94]}, "next_atom_beyond_those_A": 3.42, "Voronoi_volume_A3": 17.2, "Bader_charge_e": 0.06}, "top_over_its_two_ends_eV": {"r²SCAN": [1.92, 1.62]}, "top_over_the_lowest_form_eV": {"r²SCAN": 1.92}}], "lowest_route_in_any_direction": {"hops_in_a_repeat": 7, "repeat_A": 2.69, "highest_hop": 2, "migration_barrier_eV": {"r²SCAN": 1.92, "PBEsol": 2.06, "RPBE": 1.77}}}, {"defect": "Sn as an interstitial, or on a site beside an interstitial Rh atom", "not_calculated": "The learned potential put this defect's forms, and any routes that it found, over 1 eV above another's."}], "at_the_interface": [{"defect": "Sn on a site", "searched": {"PET-MAD": {"starts": 28, "forms": 12}, "r²SCAN": {"forms": 5}}, "forms": [{"form": "A", "Sn": {"height_A": -3.25, "neighbours_A": {"Rh": [2.71, 2.72, 2.73, 2.73, 2.77, 2.77, 2.77, 2.77, 2.77, 2.78, 2.8, 2.81]}, "next_atom_beyond_those_A": 3.76, "Voronoi_volume_A3": 14.9, "from_the_nearest_Rh_site_A": 0.06, "Bader_charge_e": 0.81}, "over_the_lowest_form_eV": {"r²SCAN": 0.0}}, {"form": "B", "Sn": {"height_A": -3.27, "neighbours_A": {"Rh": [2.7, 2.72, 2.72, 2.73, 2.74, 2.75, 2.75, 2.75, 2.77, 2.78, 2.79, 2.82]}, "next_atom_beyond_those_A": 3.77, "Voronoi_volume_A3": 14.7, "from_the_nearest_Rh_site_A": 0.05, "Bader_charge_e": 0.84}, "over_the_lowest_form_eV": {"r²SCAN": 0.04}}], "lowest_form_over_the_lowest_state_of_Sn_here_eV": {"r²SCAN": 0.0, "PBEsol": 0.0, "RPBE": 0.0}}, {"defect": "Sn in place of Rh, with one Rh vacancy", "searched": {"PET-MAD": {"starts": 292, "forms": 279, "paths": 582}, "r²SCAN": {"forms": 37, "paths": 30, "further_tops_looked_at": 21}}, "forms": [{"form": "A", "Sn": {"height_A": -3.14, "neighbours_A": {"Rh": [2.67, 2.68, 2.69, 2.73, 2.75, 2.75, 2.76, 2.8, 2.83, 2.84, 2.87]}, "next_atom_beyond_those_A": 3.64, "Voronoi_volume_A3": 16.2, "from_the_nearest_Rh_site_A": 0.25, "Bader_charge_e": 0.81}, "emptiest_Rh_site_before_it_was_emptied": {"height_A": -1.18, "neighbours_A": {"Ti": [2.34], "Rh": [2.65, 2.65, 2.65, 2.66, 2.68, 2.69, 2.7, 2.71, 2.73]}, "next_atom_beyond_those_A": 3.4, "Voronoi_volume_A3": 14.0}, "nearest_atom_to_that_site_now_A": 2.15, "Sn_to_that_A": 2.4, "over_the_lowest_form_eV": {"r²SCAN": 0.0}}, {"form": "B", "Sn": {"height_A": -3.19, "neighbours_A": {"Rh": [2.67, 2.67, 2.67, 2.73, 2.73, 2.76, 2.77, 2.78, 2.81, 2.82, 2.84]}, "next_atom_beyond_those_A": 3.56, "Voronoi_volume_A3": 15.9, "from_the_nearest_Rh_site_A": 0.15, "Bader_charge_e": 0.82}, "emptiest_Rh_site_before_it_was_emptied": {"height_A": -1.18, "neighbours_A": {"Ti": [2.34], "Rh": [2.65, 2.65, 2.65, 2.66, 2.68, 2.69, 2.7, 2.71, 2.73]}, "next_atom_beyond_those_A": 3.4, "Voronoi_volume_A3": 14.0}, "nearest_atom_to_that_site_now_A": 2.15, "Sn_to_that_A": 2.59, "over_the_lowest_form_eV": {"r²SCAN": 0.06}}, {"form": "C", "Sn": {"height_A": -3.26, "neighbours_A": {"Rh": [2.71, 2.72, 2.72, 2.72, 2.76, 2.77, 2.78, 2.79, 2.82, 2.83, 2.89]}, "next_atom_beyond_those_A": 3.63, "Voronoi_volume_A3": 16.4, "from_the_nearest_Rh_site_A": 0.15, "Bader_charge_e": 0.78}, "emptiest_Rh_site_before_it_was_emptied": {"height_A": -3.35, "neighbours_A": {"Rh": [2.65, 2.65, 2.66, 2.68, 2.68, 2.68, 2.69, 2.7, 2.71, 2.71, 2.76, 2.79]}, "next_atom_beyond_those_A": 3.76, "Voronoi_volume_A3": 13.9}, "nearest_atom_to_that_site_now_A": 2.48, "Sn_to_that_A": 2.52, "over_the_lowest_form_eV": {"r²SCAN": 0.09}}, {"form": "D", "Sn": {"height_A": -3.25, "neighbours_A": {"Rh": [2.69, 2.71, 2.72, 2.73, 2.76, 2.78, 2.79, 2.81, 2.82, 2.83, 2.88]}, "next_atom_beyond_those_A": 3.69, "Voronoi_volume_A3": 16.4, "from_the_nearest_Rh_site_A": 0.15, "Bader_charge_e": 0.78}, "emptiest_Rh_site_before_it_was_emptied": {"height_A": -3.31, "neighbours_A": {"Rh": [2.66, 2.67, 2.69, 2.69, 2.69, 2.69, 2.7, 2.72, 2.73, 2.73, 2.76, 2.77]}, "next_atom_beyond_those_A": 3.78, "Voronoi_volume_A3": 14.0}, "nearest_atom_to_that_site_now_A": 2.56, "Sn_to_that_A": 2.56, "over_the_lowest_form_eV": {"r²SCAN": 0.3}}, {"form": "E", "Sn": {"height_A": -3.27, "neighbours_A": {"Rh": [2.68, 2.69, 2.71, 2.74, 2.76, 2.78, 2.79, 2.82, 2.83, 2.83, 2.84]}, "next_atom_beyond_those_A": 3.7, "Voronoi_volume_A3": 16.4, "from_the_nearest_Rh_site_A": 0.14, "Bader_charge_e": 0.78}, "emptiest_Rh_site_before_it_was_emptied": {"height_A": -3.31, "neighbours_A": {"Rh": [2.66, 2.67, 2.69, 2.69, 2.69, 2.69, 2.7, 2.72, 2.73, 2.73, 2.76, 2.77]}, "next_atom_beyond_those_A": 3.78, "Voronoi_volume_A3": 14.0}, "nearest_atom_to_that_site_now_A": 2.56, "Sn_to_that_A": 2.56, "over_the_lowest_form_eV": {"r²SCAN": 0.32}}, {"form": "F", "Sn": {"height_A": -3.14, "neighbours_A": {"Rh": [2.67, 2.69, 2.7, 2.72, 2.74, 2.77, 2.78, 2.79, 2.84, 2.85, 2.87]}, "next_atom_beyond_those_A": 3.63, "Voronoi_volume_A3": 16.2, "from_the_nearest_Rh_site_A": 0.2, "Bader_charge_e": 0.81}, "emptiest_Rh_site_before_it_was_emptied": {"height_A": -1.07, "neighbours_A": {"Ti": [2.37, 3.02, 3.06], "Rh": [2.62, 2.66, 2.67, 2.71, 2.73, 2.73, 2.73, 2.74, 2.79]}, "next_atom_beyond_those_A": 3.62, "Voronoi_volume_A3": 14.1}, "nearest_atom_to_that_site_now_A": 2.23, "Sn_to_that_A": 2.57, "over_the_lowest_form_eV": {"r²SCAN": 0.39}}, {"form": "G", "Sn": {"height_A": -3.16, "neighbours_A": {"Rh": [2.67, 2.68, 2.71, 2.73, 2.73, 2.74, 2.78, 2.81, 2.82, 2.83, 2.87]}, "next_atom_beyond_those_A": 3.7, "Voronoi_volume_A3": 16.1, "from_the_nearest_Rh_site_A": 0.16, "Bader_charge_e": 0.8}, "emptiest_Rh_site_before_it_was_emptied": {"height_A": -1.02, "neighbours_A": {"Ti": [2.6, 2.61, 2.97], "Rh": [2.62, 2.65, 2.65, 2.67, 2.71, 2.76, 2.77, 2.79, 2.8]}, "next_atom_beyond_those_A": 3.53, "Voronoi_volume_A3": 14.1}, "nearest_atom_to_that_site_now_A": 2.5, "Sn_to_that_A": 2.63, "over_the_lowest_form_eV": {"r²SCAN": 0.74}}], "lowest_form_over_the_lowest_state_of_Sn_here_eV": {"r²SCAN": 1.2, "PBEsol": 1.25, "RPBE": 1.13}, "main_hops": [{"hop": 1, "between_forms": ["D", "E"], "atoms_that_move_A": [["Sn", 2.43]], "Sn_at_the_top": {"height_A": -3.26, "neighbours_A": {"Rh": [2.51, 2.52, 2.53, 2.56]}, "next_atom_beyond_those_A": 3.0, "Voronoi_volume_A3": 18.4, "Bader_charge_e": 0.85}, "top_over_its_two_ends_eV": {"r²SCAN": [0.87, 0.85]}, "top_over_the_lowest_form_eV": {"r²SCAN": 1.17}}, {"hop": 2, "between_forms": ["one that isn't listed", "one that isn't listed"], "atoms_that_move_A": [["Rh", 2.79]], "Rh_at_the_top": {"height_A": -2.27, "neighbours_A": {"Rh": [2.48, 2.49, 2.57, 2.58, 2.75, 2.83, 2.92], "Sn": [2.88]}, "next_atom_beyond_those_A": 3.32, "Voronoi_volume_A3": 17.2, "Bader_charge_e": -0.08}, "top_over_the_lowest_form_eV": {"r²SCAN": 1.88}}, {"hop": 3, "between_forms": ["one that isn't listed", "one that isn't listed"], "atoms_that_move_A": [["Rh", 2.59]], "Rh_at_the_top": {"height_A": -3.26, "neighbours_A": {"Rh": [2.46, 2.48, 2.5, 2.54, 2.85, 2.96, 2.97, 2.98]}, "next_atom_beyond_those_A": 3.42, "Voronoi_volume_A3": 17.6, "Bader_charge_e": 0.03}, "top_over_the_lowest_form_eV": {"r²SCAN": 1.89}}, {"hop": 4, "between_forms": ["one that isn't listed", "one that isn't listed"], "atoms_that_move_A": [["Rh", 2.58]], "Rh_at_the_top": {"height_A": -0.88, "neighbours_A": {"Ti": [2.41, 2.62, 2.82], "Rh": [2.55, 2.62, 2.64, 3.08], "Sn": [3.0]}, "next_atom_beyond_those_A": 3.31, "Voronoi_volume_A3": 17.4, "Bader_charge_e": -0.73}, "top_over_the_lowest_form_eV": {"r²SCAN": 1.91}}, {"hop": 5, "between_forms": ["F", "G"], "atoms_that_move_A": [["Rh", 2.78]], "Rh_at_the_top": {"height_A": -0.83, "neighbours_A": {"Ti": [2.45, 2.49, 2.74], "Rh": [2.5, 2.58], "Sn": [2.65]}, "next_atom_beyond_those_A": 3.11, "Voronoi_volume_A3": 17.2, "Bader_charge_e": -0.75}, "top_over_its_two_ends_eV": {"r²SCAN": [1.54, 1.19]}, "top_over_the_lowest_form_eV": {"r²SCAN": 1.93}}], "lowest_route_along_[-101]": {"hops_in_a_repeat": 49, "repeat_A": {"[-101]": 10.75, "[1-21]": 0.0}, "highest_hop": 5, "migration_barrier_eV": {"r²SCAN": 1.93, "PBEsol": 2.14, "RPBE": 1.77}}, "lowest_route_along_[1-21]": {"hops_in_a_repeat": 49, "repeat_A": {"[-101]": 5.38, "[1-21]": 9.31}, "highest_hop": 5, "migration_barrier_eV": {"r²SCAN": 1.93, "PBEsol": 2.14, "RPBE": 1.77}}}, {"defect": "Sn as an interstitial, or on a site beside an interstitial Rh atom", "not_calculated": "The learned potential put this defect's forms, and any routes that it found, over 1 eV above another's."}], "result": {"in the perfect crystal": {"carried_in_r²SCAN_by": "Sn in place of Rh, with one Rh vacancy", "activation_energy_eV": {"r²SCAN": 3.42, "PBEsol": 3.75, "RPBE": 3.17}}, "along [-101]": {"carried_in_r²SCAN_by": "Sn in place of Rh, with one Rh vacancy", "activation_energy_eV": {"r²SCAN": 3.12, "PBEsol": 3.38, "RPBE": 2.9}}, "along [1-21]": {"carried_in_r²SCAN_by": "Sn in place of Rh, with one Rh vacancy", "activation_energy_eV": {"r²SCAN": 3.12, "PBEsol": 3.38, "RPBE": 2.9}}, "segregation_energy_eV_negative_if_bound": {"r²SCAN": -0.21, "PBEsol": -0.22, "RPBE": -0.22}, "easiest_top_over_the_lowest_state_in_the_perfect_crystal_eV": {"r²SCAN": 2.92, "PBEsol": 3.16, "RPBE": 2.68}, "easiest_direction_less_the_perfect_crystal_eV": {"r²SCAN": -0.3, "PBEsol": -0.37, "RPBE": -0.26}, "agreement": "The methods agree on the sign. In r²SCAN, PBEsol and RPBE the activation energy is lower along the interface. They span 0.11 eV, or 30% of the largest.", "with_the_segregation_energy_counted": {"about": "That difference plus the segregation energy is the change in the activation energy of the flux of Sn, while it's dilute and in equilibrium with the perfect crystal. A strongly bound one soon fills its sites, and then gains less.", "easiest_direction_less_the_perfect_crystal_eV": {"r²SCAN": -0.5, "PBEsol": -0.59, "RPBE": -0.49}, "agreement": "The methods agree on the sign. In r²SCAN, PBEsol and RPBE that flux has a lower activation energy along the interface. They span 0.10 eV, or 17% of the largest."}, "log10_rates": {"about": "The common logarithm of (kT/h) exp(−E/kT), per second, with that activation energy as E. The prefactor is assumed, and entropies and correlation are left out, so it may be off by a few powers of ten.", "at_100_C": {"easiest direction": {"r²SCAN": -29.2, "PBEsol": -32.8, "RPBE": -26.3, "spread": 6.5}, "perfect crystal": {"r²SCAN": -33.3, "PBEsol": -37.8, "RPBE": -29.9, "spread": 7.9}}, "at_400_C": {"easiest direction": {"r²SCAN": -10.2, "PBEsol": -12.2, "RPBE": -8.6, "spread": 3.6}, "perfect crystal": {"r²SCAN": -12.5, "PBEsol": -14.9, "RPBE": -10.6, "spread": 4.3}}}}, "structures": {"of": "Sn in place of Rh, with one Rh vacancy, at the interface, relaxed in r²SCAN", "cell_A": [[10.7495, 0.0, 0.0], [-5.3747, 9.3093, 0.0], [5.3747, -3.1031, 22.6404]], "interface_at_z_A": 11.32, "symbols": "N N N N N N N N N N N N N Ti Ti Ti Ti Ti Ti Ti Ti Ti Ti Ti Ti Ti Rh Rh Rh Rh Rh Rh Rh Rh Rh Rh Rh Rh Rh Rh Rh Rh Ti Ti Ti Ti Ti Ti Ti Ti Ti Ti Ti Ti Ti N N N N N N N N N N N N N Ti Ti Ti Ti Ti Ti Ti Ti Ti Ti Ti Ti Ti N N N N N N N N N N N N N Ti Ti Ti Ti Ti Ti Ti Ti Ti Ti Ti Ti Ti Rh Rh Rh Rh Rh Rh Rh Rh Rh Rh Rh Rh Rh Rh Rh Rh Rh Rh Rh Rh Rh Rh Rh Rh Rh Rh Rh Rh Rh Rh Rh Rh Rh Rh Rh Rh Rh Rh Rh Rh Rh Rh Rh Rh Rh Rh Rh Rh Rh Rh Rh Rh Rh Rh Rh Rh Rh Rh Rh Rh Rh Rh Rh Rh Rh Rh Rh Rh Rh Rh Rh Rh Rh Rh Rh Rh Rh Rh Sn", "lowest_form_A": [[9.93, 3.37, 18.46], [12.0, 1.18, 18.49], [2.04, 4.05, 18.47], [14.06, -0.97, 18.46], [4.16, 1.89, 18.52], [4.92, 4.77, 18.52], [-0.01, 6.21, 18.44], [6.21, -0.24, 18.47], [7.03, 2.67, 18.52], [7.85, 5.52, 18.47], [8.24, -2.38, 18.46], [9.1, 0.5, 18.49], [11.13, -1.67, 18.49], [8.7, 2.19, 19.66], [10.74, 0.0, 19.64], [11.54, 2.84, 19.67], [12.8, -2.11, 19.67], [2.91, 0.68, 19.66], [3.64, 3.53, 19.66], [9.51, 5.06, 19.66], [4.99, -1.45, 19.66], [5.87, 1.4, 19.66], [6.59, 4.39, 19.66], [1.61, 5.72, 19.66], [7.88, -0.72, 19.67], [4.5, 6.45, 19.66], [-0.01, 6.21, 21.76], [3.95, -0.75, 21.79], [2.63, 1.65, 21.8], [1.39, 3.95, 21.79], [2.73, 6.26, 21.79], [6.63, -0.76, 21.79], [5.28, 1.58, 21.92], [4.09, 3.95, 21.92], [5.47, 6.21, 21.8], [9.43, -0.79, 21.76], [8.0, 1.46, 21.8], [6.73, 3.8, 21.92], [8.09, 6.13, 21.79], [12.08, -0.73, 21.76], [10.71, 1.54, 21.76], [9.42, 3.81, 21.79], [7.4, 7.12, 12.4], [9.48, 4.91, 12.4], [4.86, -1.43, 12.39], [0.87, 2.84, 12.43], [1.68, 5.76, 12.22], [7.79, -0.69, 12.38], [2.85, 0.72, 12.4], [3.74, 3.61, 12.42], [4.55, 6.47, 12.38], [10.74, -0.01, 12.42], [5.74, 1.45, 12.41], [6.6, 4.26, 12.41], [8.66, 2.1, 12.39], [-1.68, 6.63, 13.55], [0.42, 4.53, 13.51], [1.2, 7.39, 13.5], [2.5, 2.38, 13.61], [3.27, 5.27, 13.54], [9.46, -1.18, 13.56], [4.52, 0.23, 13.59], [5.36, 3.1, 13.63], [6.17, 5.94, 13.59], [12.38, -0.5, 13.57], [7.41, 0.96, 13.59], [8.25, 3.78, 13.6], [10.34, 1.66, 13.58], [7.83, 5.48, 14.78], [9.91, 3.33, 14.78], [-0.01, 6.19, 14.72], [11.99, 1.18, 14.8], [2.06, 4.07, 14.76], [2.86, 6.92, 14.74], [3.28, -0.97, 14.78], [4.13, 1.9, 14.79], [4.93, 4.77, 14.79], [11.13, -1.68, 14.79], [6.18, -0.24, 14.77], [7.01, 2.62, 14.79], [9.08, 0.48, 14.79], [9.5, 5.01, 16.01], [11.58, 2.86, 16.02], [1.64, 5.73, 16.0], [2.89, 0.7, 16.04], [3.71, 3.58, 16.04], [4.52, 6.44, 16.02], [4.95, -1.44, 16.01], [5.78, 1.42, 16.05], [6.59, 4.3, 16.04], [12.8, -2.16, 16.03], [7.84, -0.72, 16.02], [8.68, 2.15, 16.04], [10.73, -0.0, 16.03], [8.26, 3.83, 17.29], [10.34, 1.68, 17.27], [0.41, 4.54, 17.27], [12.39, -0.49, 17.27], [2.47, 2.38, 17.28], [3.29, 5.25, 17.28], [9.09, 6.68, 17.27], [4.55, 0.23, 17.29], [5.36, 3.11, 17.32], [6.18, 5.97, 17.28], [6.6, -1.9, 17.26], [7.44, 0.97, 17.28], [9.49, -1.19, 17.26], [-4.02, 8.58, 1.43], [-0.02, 1.56, 1.42], [-1.38, 3.89, 1.45], [-2.68, 6.27, 1.44], [-1.32, 8.59, 1.45], [2.68, 1.58, 1.41], [1.31, 3.88, 1.44], [0.01, 6.23, 1.48], [1.39, 8.53, 1.44], [5.4, 1.57, 1.41], [4.03, 3.88, 1.41], [2.72, 6.19, 1.44], [4.06, 8.54, 1.43], [8.07, 1.55, 1.41], [6.72, 3.91, 1.41], [5.39, 6.24, 1.42], [-2.66, 7.8, 3.63], [1.36, 0.81, 3.61], [0.0, 3.13, 3.62], [-1.35, 5.47, 3.62], [0.03, 7.8, 3.63], [4.05, 0.82, 3.62], [2.7, 3.13, 3.61], [1.36, 5.45, 3.63], [2.72, 7.78, 3.62], [6.74, 0.8, 3.61], [5.39, 3.13, 3.61], [4.07, 5.45, 3.6], [5.4, 7.79, 3.63], [9.42, 0.8, 3.62], [8.06, 3.13, 3.62], [6.73, 5.46, 3.61], [-1.32, 7.03, 5.8], [2.71, 0.04, 5.81], [1.36, 2.36, 5.81], [0.01, 4.7, 5.79], [1.38, 7.01, 5.8], [5.41, 0.04, 5.81], [4.05, 2.36, 5.81], [2.72, 4.68, 5.79], [4.06, 7.02, 5.8], [8.1, 0.04, 5.81], [6.74, 2.37, 5.81], [5.39, 4.7, 5.8], [6.73, 7.03, 5.82], [10.78, 0.05, 5.81], [9.43, 2.38, 5.82], [8.07, 4.71, 5.8], [0.02, 6.3, 7.96], [4.1, -0.71, 8.0], [2.76, 1.56, 8.01], [2.73, 6.26, 7.99], [6.79, -0.73, 7.99], [5.43, 1.6, 8.01], [4.1, 3.9, 8.01], [5.39, 6.23, 8.02], [9.46, -0.74, 8.02], [8.09, 1.62, 8.01], [6.72, 3.94, 8.01], [8.08, 6.28, 7.99], [12.14, -0.71, 8.02], [10.75, 1.58, 8.02], [9.36, 3.96, 8.01], [0.18, 7.75, 10.17], [4.15, 0.79, 10.29], [2.67, 3.09, 10.34], [3.98, 5.4, 10.25], [2.79, 7.71, 10.23], [6.83, 0.81, 10.27], [5.4, 3.14, 10.32], [6.74, 5.54, 10.28], [5.44, 7.81, 10.3], [9.44, 0.78, 10.31], [8.06, 3.24, 10.28], [-1.27, 5.58, 10.18], [-2.59, 7.89, 10.27], [1.34, 0.85, 10.31], [-0.1, 3.14, 10.34], [1.35, 3.98, 8.18]], "top_of_the_easiest_route_A": [[9.93, 3.37, 18.46], [12.0, 1.18, 18.49], [2.04, 4.05, 18.47], [14.06, -0.97, 18.46], [4.16, 1.89, 18.52], [4.92, 4.77, 18.52], [-0.01, 6.21, 18.44], [6.21, -0.24, 18.47], [7.03, 2.67, 18.52], [7.85, 5.52, 18.47], [8.24, -2.38, 18.46], [9.1, 0.5, 18.49], [11.13, -1.67, 18.49], [8.7, 2.19, 19.66], [10.74, 0.0, 19.64], [11.54, 2.84, 19.67], [12.8, -2.11, 19.67], [2.91, 0.68, 19.66], [3.64, 3.53, 19.66], [9.51, 5.06, 19.66], [4.99, -1.45, 19.66], [5.87, 1.4, 19.66], [6.59, 4.39, 19.66], [1.61, 5.72, 19.66], [7.88, -0.72, 19.67], [4.5, 6.45, 19.66], [-0.01, 6.21, 21.76], [3.95, -0.75, 21.79], [2.63, 1.65, 21.8], [1.39, 3.95, 21.79], [2.73, 6.26, 21.79], [6.63, -0.76, 21.79], [5.28, 1.58, 21.92], [4.09, 3.95, 21.92], [5.47, 6.21, 21.8], [9.43, -0.79, 21.76], [8.0, 1.46, 21.8], [6.73, 3.8, 21.92], [8.09, 6.13, 21.79], [12.08, -0.73, 21.76], [10.71, 1.54, 21.76], [9.42, 3.81, 21.79], [7.46, 7.08, 12.4], [9.54, 4.89, 12.4], [4.92, -1.49, 12.4], [0.86, 2.82, 12.42], [1.75, 5.69, 12.42], [7.85, -0.71, 12.27], [2.86, 0.68, 12.39], [3.76, 3.55, 12.41], [4.62, 6.4, 12.45], [10.74, -0.05, 12.35], [5.75, 1.42, 12.39], [6.63, 4.24, 12.42], [8.69, 2.1, 12.4], [-1.65, 6.61, 13.57], [0.46, 4.5, 13.56], [1.25, 7.37, 13.5], [2.5, 2.34, 13.59], [3.35, 5.21, 13.61], [9.5, -1.22, 13.59], [4.54, 0.19, 13.55], [5.39, 3.07, 13.61], [6.22, 5.91, 13.64], [12.4, -0.54, 13.56], [7.44, 0.93, 13.55], [8.28, 3.78, 13.6], [10.35, 1.62, 13.55], [7.86, 5.46, 14.79], [9.94, 3.31, 14.79], [0.02, 6.16, 14.76], [11.99, 1.14, 14.78], [2.09, 4.02, 14.79], [2.9, 6.91, 14.76], [3.31, -0.99, 14.78], [4.15, 1.87, 14.78], [4.97, 4.74, 14.8], [11.17, -1.7, 14.79], [6.21, -0.27, 14.74], [7.03, 2.6, 14.79], [9.09, 0.45, 14.76], [9.52, 4.99, 16.02], [11.59, 2.84, 16.03], [1.66, 5.71, 16.02], [2.9, 0.69, 16.03], [3.73, 3.55, 16.05], [4.54, 6.43, 16.04], [4.97, -1.45, 16.01], [5.79, 1.41, 16.04], [6.62, 4.27, 16.05], [12.81, -2.17, 16.03], [7.85, -0.72, 16.01], [8.69, 2.13, 16.03], [10.74, -0.02, 16.02], [8.27, 3.82, 17.29], [10.34, 1.67, 17.27], [0.42, 4.53, 17.28], [12.4, -0.5, 17.27], [2.48, 2.36, 17.28], [3.29, 5.25, 17.29], [9.09, 6.67, 17.27], [4.56, 0.23, 17.28], [5.37, 3.1, 17.32], [6.18, 5.97, 17.29], [6.61, -1.9, 17.27], [7.45, 0.96, 17.28], [9.5, -1.19, 17.26], [-4.06, 8.61, 1.42], [-0.05, 1.6, 1.42], [-1.41, 3.93, 1.44], [-2.71, 6.3, 1.44], [-1.36, 8.62, 1.45], [2.64, 1.61, 1.41], [1.28, 3.91, 1.44], [-0.03, 6.26, 1.48], [1.36, 8.56, 1.44], [5.37, 1.6, 1.41], [4.0, 3.92, 1.41], [2.69, 6.23, 1.45], [4.03, 8.58, 1.43], [8.04, 1.59, 1.41], [6.68, 3.95, 1.41], [5.36, 6.28, 1.41], [-2.73, 7.85, 3.63], [1.32, 0.88, 3.59], [-0.05, 3.18, 3.62], [-1.4, 5.52, 3.63], [-0.03, 7.84, 3.63], [3.99, 0.87, 3.62], [2.65, 3.19, 3.61], [1.31, 5.5, 3.64], [2.66, 7.83, 3.62], [6.66, 0.86, 3.59], [5.33, 3.18, 3.6], [4.0, 5.49, 3.6], [5.35, 7.84, 3.61], [9.36, 0.86, 3.6], [8.01, 3.18, 3.62], [6.68, 5.52, 3.62], [-1.41, 7.1, 5.81], [2.62, 0.12, 5.81], [1.3, 2.44, 5.81], [-0.05, 4.77, 5.81], [1.31, 7.09, 5.81], [5.33, 0.12, 5.79], [3.98, 2.43, 5.81], [2.64, 4.76, 5.82], [3.98, 7.07, 5.78], [8.01, 0.13, 5.75], [6.66, 2.44, 5.79], [5.31, 4.76, 5.81], [6.64, 7.1, 5.82], [10.72, 0.13, 5.77], [9.36, 2.45, 5.81], [7.99, 4.78, 5.81], [-0.06, 6.37, 7.97], [3.99, -0.62, 7.98], [2.63, 1.68, 8.01], [1.28, 4.02, 8.01], [2.62, 6.32, 8.08], [6.66, -0.63, 7.95], [5.34, 1.69, 7.99], [3.97, 3.98, 8.0], [5.29, 6.3, 8.05], [7.97, 1.77, 8.01], [6.63, 4.04, 8.01], [7.94, 6.37, 8.02], [12.06, -0.64, 8.05], [10.71, 1.75, 8.02], [9.31, 4.07, 7.99], [1.18, 5.58, 10.21], [0.03, 7.94, 10.13], [4.02, 0.93, 10.25], [2.48, 3.14, 10.3], [3.84, 5.32, 10.3], [6.75, 0.89, 10.22], [5.33, 3.21, 10.3], [6.52, 5.75, 10.35], [3.97, 7.8, 10.49], [9.32, 1.06, 10.28], [7.95, 3.4, 10.31], [-1.46, 5.73, 10.2], [-2.7, 8.02, 10.3], [1.17, 0.88, 10.3], [-0.16, 3.32, 10.29], [9.35, -0.61, 8.0]]}, "notes_on_the_results": {"doubts": ["For Sn in place of Rh, with one Rh vacancy, at the interface: the host can rebuild around it into a structure that is 0.51 eV lower in r²SCAN, at the relaxations' settings. That was set aside, so its forms here are only metastable, and a route through rebuilt ones might have a lower top."]}, "run_times": ["search for forms and paths on the learned potential PET-MAD, 20 runs (107 to 187 atoms): 2 to 3,283 s each on 8 vCPUs (AMD EPYC, Intel Xeon).", "search for forms and paths on the learned potential PET-MAD, 2 runs (186 to 188 atoms): 5,588 to 10,155 s each on 16 vCPUs (AMD EPYC).", "force constants on the learned potential PET-MAD, from which DFT's optimiser starts, 24 runs (186 to 187 atoms): 65 to 383 s each on 8 vCPUs (AMD EPYC, Intel Xeon).", "r²SCAN relaxations of forms, paths and saddles in the DFT code, 29 runs (186 to 187 atoms): 13 to 156 s each on one H100.", "r²SCAN single point, with a search for lower electronic states, in the DFT code, 20 runs (107 to 187 atoms): 36 to 99 s each on one H100.", "PBEsol stresses of the perfect crystal, for its lattice, in the DFT code (1 atoms): 6 s on 16 vCPUs (AMD EPYC).", "PBEsol single point, with a search for lower electronic states, in the DFT code, 9 runs (107 to 187 atoms): 22 to 53 s each on one H100.", "RPBE stresses of the perfect crystal, for its lattice, in the DFT code (1 atoms): 5 s on 16 vCPUs (AMD EPYC).", "RPBE single point, with a search for lower electronic states, in the DFT code, 10 runs (107 to 187 atoms): 26 to 75 s each on one H100.", "r²SCAN single point, with a search for lower electronic states, in the DFT code (187 atoms): 116 s on one H200.", "PBEsol single point, with a search for lower electronic states, in the DFT code, 2 runs (108 to 187 atoms): 21 to 75 s each on one H200.", "r²SCAN relaxations of forms, paths and saddles in the DFT code, 5 runs (107 to 108 atoms): 280 to 812 s each on 8 vCPUs (AMD EPYC 9755, Intel Xeon, Intel Xeon 6975P-C).", "RPBE single point, with a search for lower electronic states, in the DFT code (108 atoms): 22 s on one H200."]}